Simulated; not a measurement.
{"formula": "Pd6ZnAs", "space_group": "P4/mmm", "property": "plasma frequency and Fermi velocity", "method": {"name": "r²SCAN", "program": "The DFT code and BoltzTraP2 26.3.1", "known_error": "In our tests on 28 metals, its plasma frequencies missed the measured ones by 13% in the median and were mostly too high, most of all in the magnets Fe and FeSn, at 1.7 and 2.6 times the measured."}, "notes": ["BoltzTraP2 interpolated the bands from 405 irreducible k-points. The sums over the Fermi surface are at 300 K, without spin–orbit coupling. The plasma frequency is Drude's, unscreened. All electrons are taken to have one mean free path λ, which isn't calculated. Correlations that make electrons heavier are left out."], "values": {"plasma_frequency_eV": 3.9, "rms_fermi_velocity_1e5_m_per_s": 3.58, "resistivity_times_mean_free_path_1e-16_ohm_m2": 13.6, "lowest_plasma_frequency_eV": 3.84, "highest_plasma_frequency_eV": 4.01, "resistivity_times_mean_free_path_along_best_axis_1e-16_ohm_m2": 12.8, "resistivity_times_mean_free_path_along_worst_axis_1e-16_ohm_m2": 14.1}, "structure": {"cell": {"a": 3.877, "c": 7.87}, "sites": [["Pd", "1a", 0, 0, 0], ["Pd", "1b", 0, 0, 0.5], ["Pd", "4i", 0, 0.5, 0.2488], ["Zn", "1c", 0.5, 0.5, 0], ["As", "1d", 0.5, 0.5, 0.5]], "relaxed_in": "r²SCAN", "starting_structure": "a guess, made by putting other elements into a structure that a learned potential had relaxed, and scaling its cell"}, "ground_state": {"method": "r²SCAN", "program": "dft", "energy_above_hull_meV_per_atom": 101, "magnetic_order": "none"}, "notes_on_the_results": {"notes": ["The plasma frequency is 3.84 eV in the ab plane and 4.01 along c, with a root mean square of 3.90. On their own k-mesh, these sums have 0.67 states per eV and atom at the Fermi level.", "The resistivity times λ is 14.1 × 10⁻¹⁶ Ω m² in the ab plane and 12.8 along c, with a harmonic mean of 13.6."]}, "run_times": {"this_property": ["r²SCAN single point with band energies, 2 runs (8 atoms, 384 k-points): 16 s (bands at 72 k-points) and 18 s (bands at 175 k-points) on 4 vCPUs (AMD EPYC).", "r²SCAN single point with band energies, 3 runs (8 atoms, 384 k-points): from 7 s (bands at 405 k-points) to 14 s (bands at 320 k-points) on 16 vCPUs (AMD EPYC), summing to 35 s.", "BoltzTraP2, band interpolation and Boltzmann transport, 3 runs (8 atoms, 8 bands): from 6 s (72 irreducible k-points) to 6 s (405 irreducible k-points) on 4 vCPUs (AMD EPYC), summing to 18 s.", "Together these used 13 vCPU-minutes."]}}